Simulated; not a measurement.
{"series": "Selective deposition: MoF₆ [molybdenum hexafluoride] on a layer of each inhibitor on bare TiN(100)", "what_changes": "the inhibitor", "about": "These values are gathered from the members' own records, and the series may have further members that aren't given here. A pair of members is compared in the methods that have both. The methods disagree on it if two put it in opposite orders, each by more than any stated margin, and it's otherwise too close to tell if one is within that margin. Signs are counted likewise. A percentage is null where the mean size is within the margin. Agreement between methods doesn't show that they're right.", "quantities": [{"quantity": "the whole precursor's adsorption energy on the full layer, in eV", "methods_and_checks": ["Plane-wave PAW DFT on slabs in the DFT code. Learned potentials proposed the structures, r²SCAN+rVV10 converged them, and any other method is a single point on those. Energies have no zero-point terms. Each member has the fastest of its searched reactions, by transition-state theory at 250 °C and 10 Pa, so the sort can change along the series. A product can fall back until its by-product leaves, or until a further step uses it up, which is assumed to take a second. An H atom that splits off an arriving molecule on a metal is assumed not to return. The layer is one packing in a small periodic cell, on an ideal slab, and a missing molecule repeats in every cell. A real layer has a range of gaps, and boundaries and dirt, and can spread aside to make room. A co-reactant can also change it, as by hydrolysing a silane's remaining ligands. So these numbers don't say whether a real film grows. No barrier in a layer has been checked against a measurement. Forty cases on layers were searched again, from another seed and with twice the effort. In r²SCAN+rVV10, 76 bound states moved by 0.06 eV on average (5% of the binding), and three were lower by 0.2 to 0.9 eV. 126 reactions' tops moved by 0.15 eV (13% of their mean distance from the gas's level): 12 were lower by 0.2 to 1.3 eV, and 14 higher by 0.2 to 1.0. So the fastest rate at 250 °C moved over a hundredfold on 17 of 75 faces. Both searches share their potentials and their rules for sites, and can miss the same path. These are calculated steps on ideal slabs, and no forecast of whether or where a film grows, even where the methods agree. A rule that we built on such steps called 22 of 50 published cases of selective deposition rightly (44%), where always saying “no selectivity” gets 25."], "members": [{"member": "AcOH [acetic acid]", "note": "It's held by a transfer of charge, with no bond, and so this depends on its coverage.", "r²SCAN+rVV10": -1.84, "rev-vdW-DF2": -1.41, "optB88-vdW": -1.64}, {"member": "BuSH [butanethiol]", "note": "It's held by a transfer of charge, with no bond, and so this depends on its coverage.", "r²SCAN+rVV10": -0.91, "rev-vdW-DF2": -0.74, "optB88-vdW": -0.92}, {"member": "EtOH [ethanol]", "note": "It binds more strongly beyond a barrier to its entry. It's held by a transfer of charge, with no bond, and so this depends on its coverage.", "r²SCAN+rVV10": -1.58, "rev-vdW-DF2": -1.27, "optB88-vdW": -1.52}, {"member": "Hacac [acetylacetone (enol)]", "note": "It's held by a transfer of charge, with no bond, and so this depends on its coverage.", "r²SCAN+rVV10": -2.21, "rev-vdW-DF2": -1.72, "optB88-vdW": -1.97}, {"member": "aniline", "note": "It binds more strongly beyond a barrier to its entry. It's held by a transfer of charge, with no bond, and so this depends on its coverage.", "r²SCAN+rVV10": -1.12, "rev-vdW-DF2": -0.9, "optB88-vdW": -1.11}, {"member": "butanal", "note": "It binds more strongly beyond a barrier to its entry. It's held by a transfer of charge, with no bond, and so this depends on its coverage.", "r²SCAN+rVV10": -1.33, "rev-vdW-DF2": -1.09, "optB88-vdW": -1.38}, {"member": "hexyne [3-hexyne]", "r²SCAN+rVV10": -4.06, "rev-vdW-DF2": -2.75, "optB88-vdW": -3.24}, {"member": "pyridine", "note": "It's held by a transfer of charge, with no bond, and so this depends on its coverage.", "r²SCAN+rVV10": -2.36, "rev-vdW-DF2": -1.89, "optB88-vdW": -2.17}]}, {"quantity": "the energy of the fastest reaction's top on the full layer, from the reactants, in eV"}, {"quantity": "the whole precursor's adsorption energy on the layer with one molecule missing, in eV", "methods_and_checks": ["Plane-wave PAW DFT on slabs in the DFT code. Learned potentials proposed the structures, r²SCAN+rVV10 converged them, and any other method is a single point on those. Energies have no zero-point terms. Each member has the fastest of its searched reactions, by transition-state theory at 250 °C and 10 Pa, so the sort can change along the series. A product can fall back until its by-product leaves, or until a further step uses it up, which is assumed to take a second. An H atom that splits off an arriving molecule on a metal is assumed not to return. The layer is one packing in a small periodic cell, on an ideal slab, and a missing molecule repeats in every cell. A real layer has a range of gaps, and boundaries and dirt, and can spread aside to make room. A co-reactant can also change it, as by hydrolysing a silane's remaining ligands. So these numbers don't say whether a real film grows. No barrier in a layer has been checked against a measurement. Forty cases on layers were searched again, from another seed and with twice the effort. In r²SCAN+rVV10, 76 bound states moved by 0.06 eV on average (5% of the binding), and three were lower by 0.2 to 0.9 eV. 126 reactions' tops moved by 0.15 eV (13% of their mean distance from the gas's level): 12 were lower by 0.2 to 1.3 eV, and 14 higher by 0.2 to 1.0. So the fastest rate at 250 °C moved over a hundredfold on 17 of 75 faces. Both searches share their potentials and their rules for sites, and can miss the same path. These are calculated steps on ideal slabs, and no forecast of whether or where a film grows, even where the methods agree. A rule that we built on such steps called 22 of 50 published cases of selective deposition rightly (44%), where always saying “no selectivity” gets 25."], "members": [{"member": "AcOH [acetic acid]", "r²SCAN+rVV10": -3.95, "rev-vdW-DF2": -3.04, "optB88-vdW": -3.47}, {"member": "BuSH [butanethiol]", "note": "It binds more strongly beyond a barrier to its entry. It's held by a transfer of charge, with no bond, and so this depends on its coverage.", "r²SCAN+rVV10": -1.12, "rev-vdW-DF2": -0.9, "optB88-vdW": -1.12}, {"member": "EtOH [ethanol]", "r²SCAN+rVV10": -4.56, "rev-vdW-DF2": -3.24, "optB88-vdW": -3.74}, {"member": "Hacac [acetylacetone (enol)]", "r²SCAN+rVV10": -4.58, "rev-vdW-DF2": -3.21, "optB88-vdW": -3.69}, {"member": "aniline", "note": "It binds more strongly beyond a barrier to its entry. It's held by a transfer of charge, with no bond, and so this depends on its coverage.", "r²SCAN+rVV10": -1.53, "rev-vdW-DF2": -1.09, "optB88-vdW": -1.36}, {"member": "butanal", "r²SCAN+rVV10": -4.17, "rev-vdW-DF2": -2.74, "optB88-vdW": -3.26}, {"member": "hexyne [3-hexyne]", "r²SCAN+rVV10": -4.96, "rev-vdW-DF2": -4.0, "optB88-vdW": -4.38}, {"member": "pyridine", "note": "It's held by a transfer of charge, with no bond, and so this depends on its coverage.", "r²SCAN+rVV10": -2.31, "rev-vdW-DF2": -1.85, "optB88-vdW": -2.12}]}, {"quantity": "the energy of the fastest reaction's top on the layer with one molecule missing, from the reactants, in eV"}]}